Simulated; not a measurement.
{"property": "nucleation of a metal on a surface: a small cluster, flat against heaped", "metal": "Cu", "atoms": 4, "substrate": "4H-SiC(0001), with one H on each top Si atom", "series": ["Cu clusters on 4H-SiC(0001), with one H on each top Si atom, by the number of atoms", "Clusters of 4 atoms on 4H-SiC(0001), with one H on each top Si atom, by the metal", "Clusters of 4 Cu atoms, by the substrate"], "slab": "The slab was cut from the bulk crystal, with 4 bilayers and an H-capped back. The lowest bilayer and its H are held. Its cell has 120 atoms. It ends on a hexagonally stacked bilayer, which is one of this polytype's two sorts of terrace.", "method": "Plane-wave PAW DFT, with a dipole correction, a 2×2 k-mesh and 0.03 eV of Gaussian smearing, from which the energies are extrapolated to none. r²SCAN+rVV10 (cutoff 510 eV) chose the structures. PBEsol (510 eV) and rev-vdW-DF2 (510 eV) relaxed those again wherever they give a value, with no wider search. All are on r²SCAN+rVV10's lattice. HSE06+D3(BJ) (510 eV) gives single points on r²SCAN+rVV10's structures. In the DFT code each final energy had a search for lower electronic states with collinear spins, which doesn't try every magnetic order. There is no spin–orbit, zero-point or thermal term, and no vibrations were calculated. The free atom is in each method's lowest state, which needn't be the real atom's.", "search": "The learned potentials PET-MAD-S v1.6.0 and PET-OMat-S v1.0.0 (with D3) and a third one relaxed 450 random, grown and altered starts, and any that split or came within 4.3 Å of its periodic image was dropped. r²SCAN+rVV10 at 450 eV on a 1×1 k-mesh shifted off Γ began to relax 19 of their low structures, and went on with 7, of which 4 had the full settings. A potential also chose some of the relaxations' steps, but every structure here ends on DFT's own forces (at most 0.06 eV/Å, or 0.08 in the other relaxed methods). In PBEsol the lone adatom is a lower one, at another site or spin than the one that is printed, from a separate search for its diffusion in the same cell. The clusters had no such search, so that is left out of the agreement on the binding's sign.", "definitions": "A cluster is heaped if an atom sits on top of others, or stands over 1.2 Å above one and clearly further from the slab, so an upright one counts. Any other is called flat, and can be tilted, puckered or even three-dimensional. Either may be a saddle. One under which a bond of the slab has parted counts apart, as reacted. Reactions, alloying and defects weren't searched for. But for their difference, the energies are of the lower of flat and heaped, and a positive binding is a gain.", "known_errors": "This method missed our own marks against measurements. In r²SCAN+rVV10, dimers' binding on metals had a median error of 47% (0.09 eV; always guessing the measured median gives 34%), too strong in 6 of 14, with the right sign in 10 of 11 changes over 0.1 eV. Lone atoms' binding, nearly all on metals, had a median error of 26% (0.53 eV; always guessing the measured median gives 15%), too strong in 21 of 26, with the right sign in 48 of 62 changes over 0.1 eV. Whether the flat cluster of six is the lower gave the observed wetting in 50 of 59 pairs, and wrongly said 'wets' in 9 and 'does not wet' in 0, while guessing that metals alone are wetted gets 50. No nitride, silica or passivated face was among these. A search of twice the effort from another seed, on 25 random pairs of this sort, ended over 0.1 eV lower for 8 of 129 structures and as much higher for 1 (by at most 1.2 eV, or 11% of that one's binding against free atoms). It found 6 forms that the first hadn't, and missed 3. With a denser mesh (and a metal one layer thicker) or a wider sheet, the binding per atom of 12 clusters of four against free atoms moved by at most 0.09 eV (2%). Heaped less flat moved by at most 0.11 eV (10% of its mean size), but for one case whose new search missed the lowest heap, by 2.0 eV.", "doubts": ["Some of these results are doubtful; see the notes after them."], "energies_eV": {"heaped less flat, for the whole cluster (positive if flat is lower)": {"r²SCAN+rVV10": 0.13, "PBEsol": 0.31, "rev-vdW-DF2": -0.32, "HSE06+D3(BJ)": -0.13}, "binding per atom, against lone adatoms": {"r²SCAN+rVV10": 1.33, "PBEsol": 1.02, "rev-vdW-DF2": 1.3, "HSE06+D3(BJ)": 1.24}, "binding of the last atom, against a lone adatom": {"r²SCAN+rVV10": 1.86, "PBEsol": 1.66, "rev-vdW-DF2": 1.87}, "energy per atom over the bulk metal": {"r²SCAN+rVV10": 2.06, "PBEsol": 1.87, "rev-vdW-DF2": 1.79}, "binding per atom, against free atoms": {"r²SCAN+rVV10": 2.07, "PBEsol": 2.21, "rev-vdW-DF2": 1.81, "HSE06+D3(BJ)": 1.7}, "binding against two clusters, of 2 and 2 atoms": {"r²SCAN+rVV10": 1.7, "PBEsol": 1.75, "rev-vdW-DF2": 1.3, "HSE06+D3(BJ)": 1.28}}, "agreement_on_the_sign": {"heaped less flat, for the whole cluster (positive if flat is lower)": "the methods disagree", "binding per atom, against lone adatoms": "all 3 methods agree"}, "changes_of_form": ["Of the heaped structures that r²SCAN+rVV10 followed, 5 reacted with the surface. So the one that is given may be barely stable, or a saddle."], "reacted_over_the_lowest_intact_in_r²SCAN+rVV10_eV": -1.15, "structures_in_r²SCAN+rVV10": {"surface_cell_ang": [[10.65, 0.0], [-5.33, 9.22]], "flat": {"shape": "planar", "raised_atoms": 0, "distances_between_neighbours_ang": [2.21, 2.35, 2.35, 2.37, 2.38], "each_atom's_nearest_in_the_slab_ang": ["H 1.55, Si 2.37", "H 1.62, Si 2.32", "H 1.55, Si 2.37", "H 1.59, Si 2.37"], "heights_over_the_clean_slab's_highest_atom_but_H_ang": [2.4, 2.32, 2.4, 2.25], "largest_move_of_a_slab_atom_but_H_ang": 0.12, "bader_charge_e": -0.02, "atoms'_Hirshfeld_moments_muB": [0.0, 0.0, 0.0, 0.0], "moment_of_the_cell_muB": 0.0, "highest_filled_and_lowest_empty_level_on_the_mesh_from_the_vacuum_eV": [-4.2, -3.25], "binding_within_the_cluster_lifted_off_and_frozen_eV": 6.76, "binding_of_that_frozen_cluster_to_the_slab_eV": 1.53, "distance_to_its_periodic_image_ang": 6.5, "atoms_from_its_middle_ang": ["Cu -0.96 0.54 0.06", "Cu 1.04 1.82 -0.02", "Cu 0.95 -0.56 0.05", "Cu -1.04 -1.80 -0.09"], "nearest_slab_atoms_ang": ["H 1.95 -1.35 -0.83", "H -2.15 0.99 -0.83", "H -1.73 -3.01 -0.86", "H 1.73 2.98 -0.92", "Si 1.29 2.23 -2.29", "Si -1.45 0.64 -2.26", "Si 1.29 -0.94 -2.26", "Si -1.43 -2.49 -2.33", "C 0.37 0.63 -2.84", "C -2.30 -0.92 -2.91", "C 0.36 -2.46 -2.91", "H -1.42 3.71 -0.86", "H 3.93 0.62 -0.86", "H -4.11 -0.94 -0.84", "H 1.25 -4.03 -0.84"]}, "heaped": {"shape": "planar", "raised_atoms": 2, "distances_between_neighbours_ang": [2.26, 2.3, 2.34, 2.34, 2.39], "each_atom's_nearest_in_the_slab_ang": ["H 1.73", "H 3.00", "H 2.28", "H 1.57, Si 2.61"], "heights_over_the_clean_slab's_highest_atom_but_H_ang": [2.99, 4.35, 3.67, 2.4], "largest_move_of_a_slab_atom_but_H_ang": 0.05, "bader_charge_e": 0.05, "atoms'_Hirshfeld_moments_muB": [0.0, 0.0, 0.0, 0.0], "moment_of_the_cell_muB": 0.0, "highest_filled_and_lowest_empty_level_on_the_mesh_from_the_vacuum_eV": [-4.49, -3.85], "binding_within_the_cluster_lifted_off_and_frozen_eV": 6.76, "binding_of_that_frozen_cluster_to_the_slab_eV": 1.4, "distance_to_its_periodic_image_ang": 6.7, "atoms_from_its_middle_ang": ["Cu 1.16 1.64 -0.37", "Cu 0.48 -0.08 1.00", "Cu -1.01 -1.75 0.32", "Cu -0.63 0.18 -0.95"], "nearest_slab_atoms_ang": ["H -1.72 0.92 -1.81", "H 1.33 2.51 -1.86", "H 1.19 -0.75 -1.83", "H -1.45 -2.31 -1.85", "Si -1.44 0.79 -3.35", "Si 1.25 2.37 -3.37", "Si 1.22 -0.75 -3.33", "C 0.34 0.81 -3.93", "H 3.88 0.82 -1.85"]}, "reacted": {"shape": "planar", "distances_between_neighbours_ang": [2.26, 2.31, 2.33, 2.38, 2.43], "each_atom's_nearest_in_the_slab_ang": ["H 1.73, H 1.73, C 2.49, Si 2.56, Si 2.56, Si 2.59", "H 1.66, Si 2.29", "H 3.28", "H 1.62"], "heights_over_the_clean_slab's_highest_atom_but_H_ang": [1.85, 2.41, 4.16, 4.58], "slab_bonds_parted": {"H–Si": 1}, "largest_move_of_a_slab_atom_but_H_ang": 0.14, "bader_charge_e": 0.38, "atoms'_Hirshfeld_moments_muB": [0.0, 0.0, 0.0, 0.0], "moment_of_the_cell_muB": 0.0, "highest_filled_and_lowest_empty_level_on_the_mesh_from_the_vacuum_eV": [-4.64, -3.06], "distance_to_its_periodic_image_ang": 8.3, "atoms_from_its_middle_ang": ["Cu -0.71 -1.22 -1.40", "Cu 0.41 0.71 -0.84", "Cu -0.43 -0.73 0.91", "Cu 0.73 1.24 1.33"], "nearest_slab_atoms_ang": ["H 1.15 1.97 -0.05", "H 0.16 -2.68 -1.73", "H -2.40 -1.20 -1.74", "Si 0.26 0.46 -3.11", "C -0.64 -1.10 -3.88", "Si -2.42 -1.13 -3.30", "Si 0.23 -2.65 -3.30", "H 2.97 1.96 -1.75", "H 0.21 3.56 -1.75", "H 2.92 -1.10 -1.74", "H -2.42 1.98 -1.74"]}}, "states_in_HSE06+D3(BJ)": {"flat": {"moment_of_the_cell_muB": 0.0, "highest_filled_and_lowest_empty_level_on_the_mesh_from_the_vacuum_eV": [-4.26, -2.98]}, "heaped": {"moment_of_the_cell_muB": 0.0, "highest_filled_and_lowest_empty_level_on_the_mesh_from_the_vacuum_eV": [-4.45, -3.64]}, "clean slab": {"band_edges_from_the_vacuum_on_a_3x3_mesh_through_Gamma_eV": [-6.5, -3.08]}, "D3's_part_of_heaped_less_flat_which_can_jump_with_coordination_eV": 0.48}, "lone_adatom": {"binding_against_the_free_atom_eV": {"PBEsol": 1.19, "rev-vdW-DF2": 0.5}, "in_r²SCAN+rVV10": {"each_atom's_nearest_in_the_slab_ang": ["H 1.85, H 1.85, H 1.85"], "heights_over_the_clean_slab's_highest_atom_but_H_ang": [2.26], "largest_move_of_a_slab_atom_but_H_ang": 0.01, "bader_charge_e": 0.08, "atoms'_Hirshfeld_moments_muB": [0.6], "moment_of_the_cell_muB": 1.0, "highest_filled_and_lowest_empty_level_on_the_mesh_from_the_vacuum_eV": [-3.99, -3.72]}}, "free_atom's_unpaired_electrons": {"r²SCAN+rVV10": 1.0, "PBEsol": 1.0, "rev-vdW-DF2": 1.0, "HSE06+D3(BJ)": 1.0}, "bulk_metal_cohesive_energy_eV": {"r²SCAN+rVV10": 4.14, "PBEsol": 4.08, "rev-vdW-DF2": 3.6}, "clean_slab_in_r²SCAN+rVV10": {"band_edges_from_the_vacuum_on_a_3x3_mesh_through_Gamma_eV": [-6.13, -3.29]}, "other_runs": "Those of the lone adatom, the clean slab and the other references are in this pair's record of two atoms, and each smaller cluster's in its own.", "notes_on_the_results": {"doubts": ["With 2, 3 and 4 Cu a reacted structure lies lower in r²SCAN+rVV10, so the intact ones that the energies use are only metastable."]}, "run_times": ["relaxations with a learned potential, and not DFT, 4 runs (124 atoms): 2 to 21 s each on one shared H100.", "search for a cluster's structures on the learned potential PET-MAD-S v1.6.0 (124 atoms): 497 s on 8 vCPUs (Intel Xeon).", "search for a cluster's structures on the learned potential PET-OMat-S v1.0.0 (124 atoms): 587 s on 8 vCPUs (AMD EPYC).", "r²SCAN+rVV10 points of a first look at a cluster (first steps chosen on PET-MAD-S v1.6.0, corrected to them), in the DFT code, 8 runs (124 atoms): 100 to 236 s each on 8 vCPUs (AMD EPYC, Intel Xeon).", "r²SCAN+rVV10 points of a first look at a cluster (first steps chosen on PET-OMat-S v1.0.0, corrected to them), in the DFT code, 6 runs (124 atoms): 77 to 257 s each on 8 vCPUs (AMD EPYC, Intel Xeon).", "r²SCAN+rVV10 points of a first look at a cluster, in the DFT code, 5 runs (124 atoms): 68 to 135 s each on 8 vCPUs (AMD EPYC, Intel Xeon).", "r²SCAN+rVV10 points that relax a cluster (first steps chosen on PET-OMat-S v1.0.0, corrected to them), in the DFT code (124 atoms): 45 s on 8 vCPUs (AMD EPYC).", "r²SCAN+rVV10 points that relax a cluster (first steps chosen on PET-MAD-S v1.6.0, corrected to them), in the DFT code, 3 runs (124 atoms): 147 to 479 s each on 8 vCPUs (AMD EPYC, Intel Xeon).", "r²SCAN+rVV10 points that relax a cluster, in the DFT code, 3 runs (124 atoms): 81 to 146 s each on 8 vCPUs (AMD EPYC, Intel Xeon).", "r²SCAN+rVV10 points that relax a cluster, with the search for lower states (first steps chosen on PET-OMat-S v1.0.0, corrected to them), in the DFT code (124 atoms): 200 s on 16 vCPUs (AMD EPYC).", "r²SCAN+rVV10 points that relax a cluster, with the search for lower states, in the DFT code, 4 runs (124 atoms): 304 to 561 s each on 16 vCPUs (AMD EPYC, Intel Xeon).", "PBEsol points that relax a cluster, with the search for lower states (first steps chosen on PET-OMat-S v1.0.0, corrected to them), in the DFT code (124 atoms): 127 s on 16 vCPUs (AMD EPYC).", "rev-vdW-DF2 points that relax a cluster, with the search for lower states (first steps chosen on PET-OMat-S v1.0.0, corrected to them), in the DFT code (124 atoms): 167 s on 16 vCPUs (AMD EPYC).", "HSE06+D3(BJ) single point of a cluster on its slab, with the search for lower states, in the DFT code, 2 runs (124 atoms): 40 to 48 s each on one H200.", "r²SCAN+rVV10 single points of a cluster lifted off its slab, with the search for lower states, in the DFT code, 2 runs (4 atoms): 47 to 55 s each on 8 vCPUs (AMD EPYC).", "PBEsol points that relax a cluster, with the search for lower states, in the DFT code, 2 runs (124 atoms): 151 to 227 s each on 16 vCPUs (AMD EPYC, Intel Xeon).", "rev-vdW-DF2 points that relax a cluster, with the search for lower states, in the DFT code (124 atoms): 350 s on 16 vCPUs (AMD EPYC)."]}